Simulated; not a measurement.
{"material": "R3m MoS₂(0001) on P4₂/mnm MgF₂(101)", "family": "junctions of semiconductors and insulators", "design": {"substrate": "MgF2", "film": "MoS2 R3m", "fit": 1}, "method": "One abrupt interface between two stoichiometric slabs in vacuum, at 0 K, with the film strained to the substrate. Indices are on the axes of each space group's standard setting. Each crystal was relaxed beforehand in r²SCAN+rVV10 in VASP. The learned potential PET-MAD ranked its faces and endings, and with D3 chose the arrangement, and but for magnetic metals and some other magnets set the film's thinning and inner displacements and each slab's far face, which DFT holds as they are. r²SCAN+rVV10 in our DFT code (PAW, 480 eV, dipole correction) relaxed up to 6 Å on each side of the interface, and the same atoms of each slab alone, for up to three pairs of endings. The values are those of the pair with the highest work of separation less the cost of its two cuts, which is the potential's less what the bare slabs gain in DFT. Band edges are those of the unstrained bulk crystals in HSE06, plus any spin–orbit shift from r²SCAN in VASP, lined up by the atoms' potentials in each slab's middle, and followed to the interface along any field there.", "check_against_measurements": {"summary": "The valence offsets were compared with published measurements on 103 pairs, whatever face was measured, and the conduction offsets on 40, many of them derived from measured gaps. They were 0.91 and 0.93 eV off (root mean square). Half of the valence offsets were within 0.38 eV, but 19 missed by over 1 eV, and the worst by 3.9 eV. Sorted afterwards, those with a face that is said to be made neutral by a partly filled plane, or with a warning of a field, did no better than predicting no change, and those with a gap of over 6 eV were about 1.2 eV off. The work and the dipole are unchecked. About a fifth of the library was added after this comparison: most of its magnets, ordered alloys and semimetals, every crystal of over 24 atoms, and those with Pr, Nd or a noble gas.", "properties": {"valence offset": {"bar": "missed, with a mean error in a change of 0.92 eV, against a bar of 0.35 and 1.76 for predicting no change", "least_change_taken_as_resolved": "0.95 eV"}, "conduction offset": {"bar": "missed, with a mean error in a change of 0.70 eV, against a bar of 0.35 and 1.42 for predicting no change", "least_change_taken_as_resolved": "0.95 eV"}}}, "known_limit": "Our DFT code often warns that a k-mesh, which is shifted off Γ, lacks the crystal's symmetry. For 107 bulk crystals with that warning, the HSE06 gaps were within 0.1 eV of VASP's. Its effect on the slabs is untested.", "warnings": ["Nothing tests how far the two crystals would react in time, or whether this interface could be grown. Other faces, endings or oxygen contents can give very different values."], "substrate": {"formula": "MgF2", "space_group": "P4_2/mnm", "lattice_lengths_A": [4.586, 4.586, 3.027], "face": "(101)", "cells_in_the_ending": 1, "outer_planes_before_relaxing": "F₂, Mg₂ at 0.8 Å, F₂ at 1.5 Å, F₂ at 2.5 Å", "on_the_relaxed_bare_face": "each element's outermost atom lies at a depth of 0.0 Å for F and 0.8 Å for Mg", "hse06_gap_eV": 9.63, "r2scan_rvv10_gap_without_spin_orbit_coupling_eV": 8.14, "spin_orbit_coupling_included": false, "bare_ionisation_energy_eV": 10.64, "bare_electron_affinity_eV": 1.01}, "film": {"formula": "MoS2", "space_group": "R3m", "lattice_lengths_A": [3.178, 3.178, 18.608], "face": "(0001)", "cells_in_the_ending": 1, "outer_planes_before_relaxing": "S, Mo at 1.6 Å", "on_the_relaxed_bare_face": "each element's outermost atom lies at a depth of 0.0 Å for S and 1.6 Å for Mo", "note": "The lattice lengths are the unstrained crystal's, and the bare levels the strained film's.", "hse06_gap_eV": 1.41, "r2scan_rvv10_gap_without_spin_orbit_coupling_eV": 1.02, "spin_orbit_coupling_included": true, "bare_ionisation_energy_eV": 5.64, "bare_electron_affinity_eV": 4.22}, "fit": "6 cells of MoS₂(0001) on 2 of MgF₂(101), with [10-10] along [10-1], in 50.4 Å² and 168 atoms; the film is strained by −0.2% and −3.8% in the plane and +1.4% along its normal", "values": {"valence_offset_eV": 4.91, "conduction_offset_eV": -3.31, "work_of_separation_J_per_m2": 0.29, "shortest_distance_across_A": 2.99, "interface_dipole_eV": -0.1, "alignment": "straddling (type I), with the lower conduction edge in MoS₂ and the higher valence edge in MoS₂"}, "standard_errors": {}, "definitions": {"valence_offset_eV": "The film's valence edge less the substrate's.", "conduction_offset_eV": "The film's conduction edge less the substrate's.", "work_of_separation_J_per_m2": "The energy to part the interface into two relaxed slabs, with the film still strained.", "shortest_distance_across_A": "The shortest distance between an atom of the substrate and one of the film.", "interface_dipole_eV": "How far joining raises the film's levels against the substrate's, from where a common vacuum level puts them."}, "search": ["the learned potential PET-MAD, with D3's dispersion, relaxed 32 placings, and has a work of separation of 0.24 J/m² for this one", "MgF₂ ends, before relaxing and in one cell of its face, in F₂, Mg₂ at 0.8 Å, F₂ at 1.5 Å, F₂ at 2.5 Å", "MoS₂ ends, before relaxing and in one cell of its face, in S, Mo at 1.6 Å"], "other_endings": [], "bonding": "shortest distance across 2.99 Å (S–F, the film's atom first); contacts within 1.17 times their covalent radii and 0.7 Å of both atoms' shortest: none", "structure": {"cell_A": [[0.0, 5.495, 0.0], [-9.173, 0.0, 0.0], [0.0, 0.0, 57.6]], "symbols": "F F Mg Mg F F F F Mg Mg F F F F Mg Mg F F F F Mg Mg F F F F Mg Mg F F F F Mg Mg F F F F Mg Mg F F F F Mg Mg F F F F Mg Mg F F F F Mg Mg F F F F Mg Mg F F F F Mg Mg F F F F Mg Mg F F F F Mg Mg F F F F Mg Mg F F F F Mg Mg F F S Mo S S Mo S S Mo S S Mo S S Mo S S Mo S S Mo S S Mo S S Mo S S Mo S S Mo S S Mo S S Mo S S Mo S S Mo S S Mo S S Mo S S Mo S S Mo S S Mo S S Mo S S Mo S S Mo S S Mo S", "substrate_atoms": 96, "positions_from_the_learned_potential_A": [[-3.21, 5.0, 6.98], [-3.68, 2.26, 6.98], [-4.46, 0.72, 7.77], [-2.42, 3.47, 7.77], [-1.4, 1.84, 8.43], [-0.9, 4.58, 8.44], [-3.2, 3.35, 9.56], [-3.68, 0.6, 9.56], [-4.61, 4.5, 10.27], [-2.27, 1.75, 10.27], [-1.4, 0.16, 11.03], [-0.9, 2.9, 11.03], [-3.2, 1.68, 12.04], [-3.68, 4.43, 12.04], [-4.59, 2.84, 12.81], [-2.29, 0.09, 12.81], [-1.39, 4.0, 13.57], [-0.9, 1.25, 13.57], [-3.2, 0.01, 14.57], [-3.68, 2.76, 14.57], [-4.59, 1.17, 15.33], [-2.29, 3.92, 15.33], [-1.39, 2.33, 16.1], [-0.9, 5.08, 16.1], [-3.2, 3.84, 17.1], [-3.68, 1.1, 17.1], [-4.59, 5.0, 17.86], [-2.29, 2.25, 17.86], [-1.39, 0.66, 18.63], [-0.9, 3.41, 18.63], [-3.2, 2.18, 19.62], [-3.68, 4.92, 19.62], [-4.59, 3.33, 20.39], [-2.29, 0.59, 20.39], [-1.4, 4.48, 21.15], [-0.89, 1.73, 21.15], [-3.18, 0.53, 22.17], [-3.7, 3.28, 22.17], [-4.57, 1.67, 22.93], [-2.31, 4.42, 22.92], [-1.41, 2.81, 23.63], [-0.89, 0.06, 23.64], [-3.19, 4.34, 24.75], [-3.71, 1.59, 24.77], [-4.71, 5.43, 25.42], [-2.19, 2.7, 25.42], [-1.38, 1.17, 26.19], [-0.93, 3.92, 26.18], [-7.79, 5.0, 6.98], [-8.26, 2.26, 6.98], [-9.04, 0.72, 7.77], [-7.01, 3.47, 7.77], [-5.99, 1.84, 8.43], [-5.48, 4.58, 8.44], [-7.78, 3.35, 9.56], [-8.27, 0.6, 9.56], [-0.02, 4.5, 10.27], [-6.86, 1.75, 10.27], [-5.98, 0.16, 11.03], [-5.48, 2.9, 11.03], [-7.78, 1.68, 12.04], [-8.27, 4.43, 12.04], [0.0, 2.84, 12.81], [-6.88, 0.09, 12.81], [-5.97, 4.0, 13.57], [-5.49, 1.25, 13.57], [-7.78, 0.01, 14.57], [-8.27, 2.76, 14.57], [0.0, 1.17, 15.33], [-6.88, 3.92, 15.33], [-5.97, 2.33, 16.1], [-5.49, 5.08, 16.1], [-7.78, 3.84, 17.1], [-8.27, 1.1, 17.1], [0.0, 5.0, 17.86], [-6.88, 2.25, 17.86], [-5.97, 0.66, 18.63], [-5.49, 3.41, 18.63], [-7.78, 2.18, 19.62], [-8.27, 4.92, 19.62], [0.0, 3.33, 20.39], [-6.88, 0.59, 20.39], [-5.99, 4.48, 21.15], [-5.48, 1.73, 21.15], [-7.77, 0.53, 22.17], [-8.29, 3.27, 22.17], [-9.16, 1.67, 22.93], [-6.9, 4.42, 22.93], [-5.99, 2.81, 23.63], [-5.48, 0.06, 23.63], [-7.77, 4.34, 24.77], [-8.29, 1.6, 24.76], [-0.11, 5.45, 25.43], [-6.76, 2.69, 25.42], [-6.0, 1.13, 26.17], [-5.46, 3.87, 26.18], [-8.23, 5.42, 50.62], [-8.23, 1.74, 49.05], [-8.23, 5.42, 47.48], [-6.69, 4.46, 44.44], [-6.69, 0.79, 42.87], [-6.69, 4.46, 41.3], [-6.69, 0.8, 38.15], [-8.22, 5.37, 36.58], [-6.69, 0.8, 35.01], [-8.2, 5.36, 32.0], [-8.2, 1.68, 30.42], [-8.21, 5.36, 28.83], [-2.11, 5.42, 50.62], [-2.11, 1.74, 49.05], [-2.11, 5.42, 47.48], [-0.58, 4.46, 44.44], [-0.58, 0.79, 42.87], [-0.58, 4.46, 41.3], [-0.58, 0.8, 38.15], [-2.11, 5.37, 36.58], [-0.58, 0.8, 35.01], [-2.08, 5.35, 32.0], [-2.08, 1.68, 30.43], [-2.08, 5.35, 28.86], [-0.58, 2.67, 50.62], [-0.58, 4.49, 49.05], [-0.58, 2.67, 47.48], [-8.22, 1.72, 44.44], [-8.22, 3.54, 42.87], [-8.22, 1.72, 41.3], [-8.22, 3.55, 38.15], [-0.58, 2.62, 36.58], [-8.22, 3.55, 35.01], [-0.55, 2.6, 32.0], [-0.55, 4.42, 30.42], [-0.55, 2.6, 28.86], [-5.17, 5.42, 50.62], [-5.17, 1.74, 49.05], [-5.17, 5.42, 47.48], [-3.63, 4.46, 44.44], [-3.63, 0.79, 42.87], [-3.63, 4.46, 41.3], [-3.63, 0.8, 38.15], [-5.16, 5.37, 36.58], [-3.63, 0.8, 35.01], [-5.15, 5.36, 31.99], [-5.14, 1.68, 30.41], [-5.13, 5.36, 28.85], [-3.64, 2.67, 50.62], [-3.64, 4.49, 49.05], [-3.64, 2.67, 47.48], [-2.11, 1.72, 44.44], [-2.11, 3.54, 42.87], [-2.11, 1.72, 41.3], [-2.11, 3.55, 38.15], [-3.63, 2.62, 36.58], [-2.11, 3.55, 35.01], [-3.62, 2.61, 32.0], [-3.61, 4.42, 30.43], [-3.6, 2.61, 28.84], [-6.7, 2.67, 50.62], [-6.7, 4.49, 49.05], [-6.7, 2.67, 47.48], [-5.16, 1.72, 44.44], [-5.16, 3.54, 42.87], [-5.16, 1.72, 41.3], [-5.16, 3.55, 38.15], [-6.69, 2.62, 36.58], [-5.16, 3.55, 35.01], [-6.67, 2.61, 31.99], [-6.68, 4.43, 30.41], [-6.68, 2.61, 28.85]], "relaxed_positions_A": [[-3.21, 5.0, 6.98], [-3.68, 2.26, 6.98], [-4.46, 0.72, 7.77], [-2.42, 3.47, 7.77], [-1.4, 1.84, 8.43], [-0.9, 4.58, 8.44], [-3.2, 3.35, 9.56], [-3.68, 0.6, 9.56], [-4.61, 4.5, 10.27], [-2.27, 1.75, 10.27], [-1.4, 0.16, 11.03], [-0.9, 2.9, 11.03], [-3.2, 1.68, 12.04], [-3.68, 4.43, 12.04], [-4.59, 2.84, 12.81], [-2.29, 0.09, 12.81], [-1.39, 4.0, 13.57], [-0.9, 1.25, 13.57], [-3.2, 0.01, 14.57], [-3.68, 2.76, 14.57], [-4.59, 1.17, 15.33], [-2.29, 3.92, 15.33], [-1.39, 2.33, 16.1], [-0.9, 5.08, 16.1], [-3.2, 3.84, 17.1], [-3.68, 1.1, 17.1], [-4.59, 5.0, 17.86], [-2.29, 2.25, 17.86], [-1.39, 0.66, 18.63], [-0.9, 3.41, 18.63], [-3.2, 2.18, 19.62], [-3.68, 4.92, 19.62], [-4.59, 3.33, 20.39], [-2.29, 0.59, 20.39], [-1.41, 4.48, 21.15], [-0.88, 1.73, 21.15], [-3.18, 0.53, 22.17], [-3.7, 3.27, 22.17], [-4.57, 1.67, 22.93], [-2.31, 4.42, 22.93], [-1.42, 2.8, 23.64], [-0.88, 0.06, 23.65], [-3.19, 4.33, 24.76], [-3.7, 1.58, 24.77], [-4.71, 5.42, 25.43], [-2.19, 2.69, 25.43], [-1.39, 1.16, 26.19], [-0.92, 3.91, 26.18], [-7.79, 5.0, 6.98], [-8.26, 2.26, 6.98], [-9.04, 0.72, 7.77], [-7.01, 3.47, 7.77], [-5.99, 1.84, 8.43], [-5.48, 4.58, 8.44], [-7.78, 3.35, 9.56], [-8.27, 0.6, 9.56], [-0.02, 4.5, 10.27], [-6.86, 1.75, 10.27], [-5.98, 0.16, 11.03], [-5.48, 2.9, 11.03], [-7.78, 1.68, 12.04], [-8.27, 4.43, 12.04], [0.0, 2.84, 12.81], [-6.88, 0.09, 12.81], [-5.97, 4.0, 13.57], [-5.49, 1.25, 13.57], [-7.78, 0.01, 14.57], [-8.27, 2.76, 14.57], [0.0, 1.17, 15.33], [-6.88, 3.92, 15.33], [-5.97, 2.33, 16.1], [-5.49, 5.08, 16.1], [-7.78, 3.84, 17.1], [-8.27, 1.1, 17.1], [0.0, 5.0, 17.86], [-6.88, 2.25, 17.86], [-5.97, 0.66, 18.63], [-5.49, 3.41, 18.63], [-7.78, 2.18, 19.62], [-8.27, 4.92, 19.62], [0.0, 3.33, 20.39], [-6.88, 0.59, 20.39], [-6.0, 4.47, 21.15], [-5.47, 1.73, 21.15], [-7.77, 0.52, 22.17], [-8.28, 3.27, 22.17], [-9.16, 1.67, 22.93], [-6.9, 4.42, 22.94], [-6.0, 2.81, 23.64], [-5.47, 0.06, 23.63], [-7.76, 4.33, 24.78], [-8.29, 1.59, 24.77], [-0.1, 5.45, 25.44], [-6.76, 2.68, 25.44], [-6.0, 1.11, 26.18], [-5.45, 3.85, 26.18], [-8.21, 5.44, 50.71], [-8.21, 1.76, 49.14], [-8.21, 5.44, 47.57], [-6.68, 4.48, 44.53], [-6.68, 0.81, 42.96], [-6.68, 4.48, 41.39], [-6.68, 0.82, 38.24], [-8.21, 5.39, 36.67], [-6.68, 0.82, 35.1], [-8.23, 5.35, 31.98], [-8.24, 1.67, 30.42], [-8.24, 5.35, 28.82], [-2.09, 5.44, 50.71], [-2.1, 1.76, 49.14], [-2.09, 5.44, 47.57], [-0.56, 4.48, 44.53], [-0.56, 0.81, 42.96], [-0.56, 4.48, 41.39], [-0.56, 0.82, 38.24], [-2.09, 5.39, 36.67], [-0.56, 0.82, 35.1], [-2.12, 5.34, 31.99], [-2.12, 1.67, 30.42], [-2.13, 5.34, 28.85], [-0.57, 2.69, 50.71], [-0.57, 4.51, 49.14], [-0.57, 2.69, 47.57], [-8.2, 1.73, 44.53], [-8.21, 3.56, 42.96], [-8.2, 1.73, 41.39], [-8.2, 3.57, 38.24], [-0.56, 2.64, 36.67], [-8.2, 3.57, 35.1], [-0.59, 2.6, 31.99], [-0.59, 4.42, 30.41], [-0.59, 2.6, 28.85], [-5.15, 5.44, 50.71], [-5.15, 1.76, 49.14], [-5.15, 5.44, 47.57], [-3.62, 4.48, 44.53], [-3.62, 0.81, 42.96], [-3.62, 4.48, 41.39], [-3.62, 0.82, 38.24], [-5.15, 5.39, 36.67], [-3.62, 0.82, 35.1], [-5.18, 5.35, 31.98], [-5.18, 1.68, 30.4], [-5.16, 5.35, 28.85], [-3.62, 2.69, 50.71], [-3.62, 4.51, 49.14], [-3.62, 2.69, 47.57], [-2.09, 1.73, 44.53], [-2.09, 3.56, 42.96], [-2.09, 1.73, 41.39], [-2.09, 3.57, 38.24], [-3.62, 2.64, 36.67], [-2.09, 3.57, 35.1], [-3.65, 2.59, 31.99], [-3.65, 4.42, 30.42], [-3.64, 2.6, 28.83], [-6.68, 2.69, 50.71], [-6.68, 4.51, 49.14], [-6.68, 2.69, 47.57], [-5.15, 1.73, 44.53], [-5.15, 3.56, 42.96], [-5.15, 1.73, 41.39], [-5.15, 3.57, 38.24], [-6.68, 2.64, 36.67], [-5.15, 3.57, 35.1], [-6.7, 2.61, 31.98], [-6.71, 4.43, 30.4], [-6.72, 2.6, 28.84]], "largest_force_eV_per_A": 0.051}, "run_times": ["structure search with the learned potential PET-MAD and D3 (168 atoms): 322 s on 16 vCPUs (AMD EPYC).", "r²SCAN+rVV10 potentials and edges of a bulk crystal in our DFT code, 2 runs (3 to 6 atoms): 3 to 9 s each on 16 vCPUs (AMD EPYC).", "HSE06 band edges of a bulk crystal in our DFT code, 2 runs (3 to 6 atoms): 5 to 17 s each on 16 vCPUs (AMD EPYC, Intel Xeon).", "r²SCAN+rVV10 relaxation of a slab in our DFT code, 3 runs (72 to 168 atoms): 43 to 332 s each on 16 vCPUs (AMD EPYC).", "r²SCAN+rVV10 single point of a slab in our DFT code, 3 runs (72 to 168 atoms): 26 to 165 s each on 16 vCPUs (AMD EPYC)."]}